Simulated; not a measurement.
{"property": "how strain changes a point defect's energies", "host": "4H-SiC", "formula": "SiC", "defect": "Al on a site of Si paired with an interstitial F", "symbol": "Al_Si–F_i", "method": "Plane-wave PAW DFT, in a supercell of 160 sites with one k-point away from Γ, Gaussian smearing of 0.01 eV and no symmetry, at 0 K and without vibrations, dispersion or spin–orbit coupling. Each charge starts from its own lowest site, structure and spin, which a search of many sites, rebonded shapes and random moves had found in r²SCAN and HSE06, without strain and with an older build. HSE06 relaxed the atoms to 0.005 eV/Å without strain, and to 0.01 at each strain of the series. DD-r²SCAN and r²SCAN each moved the atoms again, without strain. Each method has its own lattice and elastic constants, and its cutoff's middle is 510 eV in HSE06, 570 eV in DD-r²SCAN and 570 eV in r²SCAN. DD-r²SCAN is a dielectric-dependent global hybrid on r²SCAN, whose 15.1% of exact exchange is the inverse of r²SCAN's optical permittivity. G₀W₀ gives only the slope of the host's gap, on r²SCAN's orbitals and lattice and among 6×6×2 k-points. Each relaxed cell was searched for lower electronic states. A strained one starts from the unstrained structure and magnetic order, so another form may come lower under strain. Dipoles come from the stress less the perfect supercell's, averaged over the defect's own symmetry. Charged formation energies have Kumagai and Oba's correction, with r²SCAN's static permittivity and its slope in the strain. Their dipoles take the band edge's own slope, in place of the program's estimated offset.", "known_error": "Against measurements, and as a share of their mean size, HSE06 missed the volumes of 12 dopants in Si, Ge, GaAs and diamond by 20% on average, the pressure shifts of 16 levels in Si, Ge, GaAs and InP by 19%, and the traceless dipoles of 6 defects in Si and diamond by 26%, with every clear sign right. Most of those levels' shifts are largely the band's own. No other host was checked, and so no oxide or nitride.", "definitions": "Strain and stress are positive in tension. The conventional cell's a lies along x and its b in the plane of x and y, and tensors are listed as xx, yy, zz, yz, xz and xy. The elastic dipole is minus the formation energy's slope in the strain, with the atoms' chemical potentials fixed. The relaxation volume is that energy's slope in the pressure, where 1 Å³ is 6.24 meV/GPa. It's the crystal's change of volume at a fixed number of sites. An atom's listed neighbours are only its nearest, and may leave out bonds that are over about a tenth longer. A charged defect's values depend on where its electrons go, and have the Fermi level tied to the valence band's top unless they name the conduction band. Where a strain splits either edge, dipoles and slopes take its mean, while the series takes the highest valence state and the lowest conduction one. Under biaxial strain the crystal is a film on the named plane with a free face, and under uniaxial stress a bar along the named direction with free sides, both by linear elasticity. Slopes are for the printed orientation under each equivalent plane or direction. The series takes at each sign the one that lowers the energy most, as if the defect could turn. Each charge is oriented and turned by itself, so the difference of two charges' printed slopes needn't be a level's. The values hold only for the printed form and its copies under the host's symmetry. Any form on an unlike site or along an unlike bond (basal instead of along c, or the reverse) wasn't strained, though it can lie close in energy and have slopes of the other sign.", "notes": ["At the charge -2: In the search this pair lay above its separated parts at every Fermi level, so it isn't bound, and would last only while they can't move."], "host_crystal": {"space_group": "P6_3mc", "a_b_c_Å": {"HSE06": [3.073, 3.073, 10.056], "DD-r²SCAN": [3.069, 3.069, 10.048], "r²SCAN": [3.078, 3.078, 10.077]}, "volume_per_atom_Å3": {"HSE06": 10.28, "DD-r²SCAN": 10.25, "r²SCAN": 10.33}, "bulk_modulus_GPa": {"HSE06": 232, "DD-r²SCAN": 235, "r²SCAN": 227}, "elastic_constants_in_HSE06_GPa": {"C11": 528, "C12": 115, "C13": 57, "C33": 577, "C44": 171, "C66": 207}, "band_gap_eV": {"HSE06": 3.15, "DD-r²SCAN": 3.51, "r²SCAN": 2.61}, "gap_under_pressure_meV_per_GPa": {"HSE06": 2.3, "DD-r²SCAN": 3.0, "r²SCAN": 2.3, "G₀W₀": 4.4}, "dipole_to_add_per_unit_charge_for_the_conduction_band_in_HSE06_eV": [-2.6, -2.6, 6.8, 0.0, 0.0, 0.0]}, "states": [{"charge": 0, "net_spin_μB": 0, "structure_in_HSE06": {"point_group_within_0.1_Å": "1", "in_words": "One Al has 1 F at 1.73 Å and 3 C at 1.92 to 1.95 Å, and lies 0.75 Å from a site of Si, which in the perfect crystal has 4 neighbours at a mean 1.88 Å. One F lies between the sites, with 1 C at 1.43 Å and 1 Al at 1.73 Å. The host's other largest moves are C by 0.45 Å.", "nearest_atoms_Å": ["F 0.04 -0.16 0.85", "Al -0.04 0.16 -0.85", "C -0.04 0.17 2.24", "C -1.70 1.13 -0.83", "C 1.62 1.14 -0.84", "C -0.05 -1.79 -0.90"]}, "Bader_charges_and_volumes_in_HSE06": "Al +2.44 e and 3.5 Å³; F -0.81 e and 9.0 Å³; the perfect host's C -2.86 e and 16.3 Å³; the perfect host's Si +2.86 e and 4.3 Å³", "elastic_dipole_eV": {"HSE06": [11.9, 12.4, 30.5, -0.8, 0.3, 0.0], "DD-r²SCAN": [11.9, 12.5, 30.7, -0.7, 0.3, 0.0], "r²SCAN": [11.7, 12.3, 30.1, -0.7, 0.2, 0.0]}, "relaxation_volume_Å3": {"HSE06": 12.6, "DD-r²SCAN": 12.6, "r²SCAN": 12.8}, "slopes_of_the_formation_energy": {"meV_per_%_of_biaxial_strain": {"(0 0 1)": {"HSE06": -183, "DD-r²SCAN": -188, "r²SCAN": -186}}, "meV_per_%_of_strain_under_uniaxial_stress": {"[1 0 0]": {"HSE06": -69, "DD-r²SCAN": -71, "r²SCAN": -71}, "[1 1 0], [0 1 0]": {"HSE06": -74, "DD-r²SCAN": -77, "r²SCAN": -76}}}}, {"charge": -2, "net_spin_μB": 0, "structure_in_HSE06": {"point_group_within_0.1_Å": "m", "in_words": "One F lies between the sites, with 1 Al at 1.84 Å and 2 Si at 1.86 Å. One Al has 1 F at 1.84 Å and 4 C at 1.99 to 2.04 Å, and lies on a site of Si, which in the perfect crystal has 4 neighbours at a mean 1.89 Å.", "nearest_atoms_Å": ["F 0.00 0.87 0.31", "Al 0.00 -0.87 -0.31", "Si -1.52 1.75 -0.31", "Si 1.52 1.75 -0.31", "C 0.00 -2.74 -0.97", "C -1.69 0.01 -1.03", "C 1.69 0.01 -1.02", "C 0.00 -0.95 1.73"]}, "Bader_charges_and_volumes_in_HSE06": "F -1.00 e and 7.6 Å³; Al +2.41 e and 3.9 Å³", "elastic_dipole_eV": {"HSE06": [15.3, 14.6, 24.6, -0.8, 0.0, 0.0], "DD-r²SCAN": [15.6, 14.8, 25.1, -0.8, 0.0, 0.0], "r²SCAN": [15.1, 14.2, 24.5, -0.9, 0.0, 0.0]}, "relaxation_volume_Å3": {"HSE06": 12.6, "DD-r²SCAN": 12.6, "r²SCAN": 12.7}, "relaxation_volume_with_the_Fermi_level_at_the_conduction_band_Å3": {"HSE06": 11.8, "DD-r²SCAN": 11.7, "r²SCAN": 12.0}, "slopes_of_the_formation_energy": {"meV_per_%_of_biaxial_strain": {"(0 0 1)": {"HSE06": -250, "DD-r²SCAN": -258, "r²SCAN": -249}}, "meV_per_%_of_strain_under_uniaxial_stress": {"[1 0 0]": {"HSE06": -104, "DD-r²SCAN": -108, "r²SCAN": -105}, "[1 1 0], [0 1 0]": {"HSE06": -97, "DD-r²SCAN": -100, "r²SCAN": -97}}}}], "levels": [{"transition": "(0/-2)", "notes": ["These charges' lowest forms are different centres, on unlike sites. So this level and its shifts hold only if the defect can move from one to the other."], "above_the_valence_band_eV": {"HSE06": 1.65, "DD-r²SCAN": 1.73, "r²SCAN": 1.19}, "growth_of_its_distance_from_the_valence_band_meV_per_GPa": {"HSE06": 0, "DD-r²SCAN": 0, "r²SCAN": 0}, "growth_of_its_distance_from_the_conduction_band_meV_per_GPa": {"HSE06": 3, "DD-r²SCAN": 3, "r²SCAN": 3}}], "agreement_of_the_methods": "Each of the defect's volumes and slopes has 3 methods. Of the 9 that aren't close to zero, they agree on every sign, and their range is a median 3% of the largest size.", "series_in_HSE06": {"hydrostatic_pressure": {"volume_change_%": [-1.5, 0.0, 1.5], "pressure_GPa": [3.6, 0.0, -3.38], "band_gap_eV": [3.153, 3.146, 3.138], "charge_0": {"change_in_formation_energy_meV": [278, 0, -272], "mean_distance_from_Al_to_its_1_nearest_F_Å": [1.725, 1.728, 1.732], "mean_distance_from_F_to_its_1_nearest_C_Å": [1.427, 1.43, 1.433]}, "charge_-2": {"change_in_formation_energy_meV": [276, 0, -271], "mean_distance_from_F_to_its_1_nearest_Al_Å": [1.835, 1.84, 1.846], "mean_distance_from_Al_to_its_1_nearest_F_Å": [1.835, 1.84, 1.846]}, "(0/-2)_between_different_centres_above_the_valence_band_eV": [1.646, 1.647, 1.647]}, "biaxial_strain_on_(0 0 1)": {"strain_%": [-2.0, -1.0, 0.0, 1.0, 2.0], "stress_GPa": [-13.7, -6.58, 0.0, 6.06, 11.62], "volume_change_per_unit_strain": 1.8, "band_gap_eV": [2.986, 3.073, 3.146, 3.145, 3.042], "rise_of_the_valence_top_beyond_its_mean_slope_meV": [13, 3, 0, 64, 161], "charge_0": {"change_in_formation_energy_meV": [364, 182, 0, -182, -364], "mean_distance_from_Al_to_its_1_nearest_F_Å": [1.72, 1.724, 1.728, 1.732, 1.736], "mean_distance_from_F_to_its_1_nearest_C_Å": [1.425, 1.428, 1.43, 1.432, 1.434]}, "charge_-2": {"change_in_formation_energy_meV": [475, 244, 0, -376, -819], "mean_distance_from_F_to_its_1_nearest_Al_Å": [1.821, 1.831, 1.84, 1.85, 1.859], "mean_distance_from_Al_to_its_1_nearest_F_Å": [1.821, 1.831, 1.84, 1.85, 1.859]}, "(0/-2)_between_different_centres_above_the_valence_band_eV": [1.702, 1.678, 1.647, 1.55, 1.419]}, "uniaxial_stress_along_[1 0 0]_unless_another_is_named": {"strain_%": [-1.0, 0.0, 1.0], "stress_GPa": [-5.12, 0.0, 4.87], "volume_change_per_unit_strain": 0.71, "band_gap_eV": [3.04, 3.146, 3.069], "rise_of_the_valence_top_beyond_its_mean_slope_meV": [55, 0, 50], "charge_0": {"direction": ["[1 0 0]", null, "[1 1 0]"], "change_in_formation_energy_meV": [67, 0, -76], "mean_distance_from_Al_to_its_1_nearest_F_Å": [1.727, 1.728, 1.73], "mean_distance_from_F_to_its_1_nearest_C_Å": [1.431, 1.43, 1.431]}, "charge_-2": {"direction": ["[1 1 0]", null, "[1 0 0]"], "change_in_formation_energy_meV": [-13, 0, -204], "mean_distance_from_F_to_its_1_nearest_Al_Å": [1.833, 1.84, 1.837], "mean_distance_from_Al_to_its_1_nearest_F_Å": [1.833, 1.84, 1.837]}, "(0/-2)_between_different_centres_above_the_valence_band_eV": [1.606, 1.647, 1.583]}}, "run_times": ["HSE06 relaxation and search for lower states of the perfect supercell, in the DFT code (160 atoms): 21 s on one H100.", "HSE06 relaxation and search for lower states, in the DFT code, 2 runs (161 atoms): 23 to 27 s each on one H100.", "HSE06 relaxations and searches for lower states under strain of the perfect supercell, in the DFT code, 4 runs (160 atoms): 33 to 60 s each on one H200.", "HSE06 relaxations and searches for lower states under strain, in the DFT code, 2 runs (161 atoms): 126 to 138 s each on one H100.", "DD-r²SCAN relaxation and search for lower states of the perfect supercell, in the DFT code (160 atoms): 26 s on one H100.", "DD-r²SCAN relaxation and search for lower states, in the DFT code, 2 runs (161 atoms): 30 to 34 s each on one H100.", "r²SCAN relaxation and search for lower states of the perfect supercell, in the DFT code (160 atoms): 89 s on 8 vCPUs (AMD EPYC).", "r²SCAN relaxation and search for lower states, in the DFT code, 2 runs (161 atoms): 97 to 128 s each on 8 vCPUs (AMD EPYC 9755)."]}